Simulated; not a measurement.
{"property": "ideal shear strength", "host": "Al3Sc", "host_structure": "L1₂", "load": "shear on (1 1 1) along [-1 -1 2]", "series": ["Ideal strengths of L1₂ Al3Sc", "The ideal strength of L1₂ crystals in shear on (1 1 1) along [-1 -1 2]"], "definition": "The crystal's (1 1 1) planes, whose normal is z, are sheared evenly towards [-1 -1 2], which is x, with its atoms and the other five stresses relaxed. The ideal strength is the first peak of the true stress against the engineering strain, along a path that keeps the cell's periodicity and the symmetry that the load leaves. It is an upper bound for a crystal with no defects, and real ones usually fail far below it.", "method": "r²SCAN, PBEsol and RPBE each relaxed the crystal and followed its own path, in VASP 6.6.1 (a patched build), in a cell of 4 atoms with 2,662 k-points and Methfessel–Paxton smearing of 0.2 eV. All values are from plane waves to 600 eV and the PAW datasets Al and Sc_sv_GW. Stresses were corrected for the basis's Pulay stress. An optimiser of ours relaxed whatever the load's symmetry leaves free, until what was left should change the stress by about 1% or 0.02 GPa, though a point, even the peak, can be some 6% high where the crystal is about to give way. The highest point was then nudged, within that symmetry, and relaxed again more tightly. A fall of under 2% or 0.12 GPa isn't counted as a peak. The peak is the highest calculated point, so its strain can be off by half a step, and its stress can be about 2% low. The runs had no spin, and at the highest stress a start from parallel moments found no lower state. r²SCAN's path was tested near its highest stress, and further back if it was unstable there. The test took the phonons by finite displacements (Phonopy), at the 8 wavevectors of a supercell of 32 atoms with 128 k-points, and long waves in every direction from the elastic constants under that stress. It misses instabilities at other wavevectors, and any that has healed by that strain. Wavevectors are in the conventional cell's reciprocal vectors. A long wave's stiffness isn't given where a phonon at Γ is imaginary. There is no spin–orbit coupling, zero-point motion or temperature.", "known_errors": "On the cases calculated so far, the main method missed its check against published measurements, most of them taken from abstracts or at second hand: a crystal's lowest limit in shear differed from the stress at an indenter's first pop-in by 38% (1.9 GPa) at the median of 22 crystals, and was the higher in 12, and the order was right in 83% of the pairs whose measurements differ by over 30%. In a sample of cases, a finer k-mesh with less smearing moved most peaks by under 1%, but several metals' by up to 7%. Where a curve pauses, the mesh can also decide whether that pause counts as the first peak, and so change the value severalfold. Single points in a second code, our DFT code, on the same structures gave most peak stresses within 2%, and all over 1 GPa within 6%. A metal's first slope is less certain than its peak. ", "peak_stress_GPa": {"r2SCAN": 12.8, "PBEsol": 11.9, "RPBE": 10.6}, "agreement": "The methods span 2.2 GPa, or 19% of their mean size.", "strain_at_the_peak_percent": {"r2SCAN": 31.5, "PBEsol": 31.5, "RPBE": 31.5}, "how_the_path_ends": {"r2SCAN, PBEsol and RPBE": "The stress passes through a smooth peak."}, "earlier_instability": "In r²SCAN the path becomes unstable at about 19.0% strain and 10.7 GPa, which is 83% of its highest stress, by a soft phonon at q = (0.5, 0.5, 0.5). Beyond that the crystal would leave this path. It may fail there, or turn into a less symmetric form that carries more, which wasn't followed.", "peak_stress_over_modulus_under_this_load_r2SCAN": 0.152, "unstrained_crystal": {"space_group": "Pm-3m (221)", "conventional_cell_to_which_the_indices_refer": {"r2SCAN": {"a_ang": 4.083}, "PBEsol": {"a_ang": 4.073}, "RPBE": {"a_ang": 4.136}}, "modulus_under_this_load_from_the_elastic_constants_r2SCAN_GPa": 85, "the_same_from_a_parabola_through_the_path's_first_three_points_r2SCAN_GPa": 86, "structure_r2SCAN": {"cell_ang": [[-1.667, 2.887, 2.357], [-1.667, -2.887, 2.357], [3.334, 0.0, 2.357]], "atoms_ang": ["Al 0.833 -1.443 2.357", "Al 0.833 1.443 2.357", "Al -1.667 0.000 2.357", "Sc 0.000 0.000 0.000"]}}, "path_r2SCAN": {"columns": ["strain_percent", "stress_GPa", "energy_meV_per_atom", "volume_change_percent", "strain_along_z_percent", "the_Al–Al_bond_that_stretches_most_ang"], "rows": ["0.0 | 0.0 | 0.0 | 0.0 | 0.0 | 2.887", "1.4 | 1.2 | 0.9 | 0.0 | 0.0 | 2.897", "3.5 | 2.97 | 5.6 | 0.1 | 0.1 | 2.914", "7.0 | 5.69 | 21.8 | 0.4 | 0.5 | 2.948", "10.5 | 7.98 | 47.5 | 0.9 | 1.3 | 2.99", "14.0 | 9.12 | 79.5 | 1.7 | 2.6 | 3.043", "17.5 | 10.2 | 115.1 | 2.6 | 4.0 | 3.098", "21.0 | 11.3 | 154.6 | 3.6 | 5.2 | 3.154", "24.5 | 12.1 | 197.6 | 4.7 | 6.4 | 3.211", "28.0 | 12.6 | 242.7 | 5.8 | 7.7 | 3.27", "31.5 | 12.8 | 289.3 | 6.9 | 9.0 | 3.331", "35.0 | 12.4 | 335.8 | 8.2 | 10.5 | 3.397"]}, "tests_of_stability_r2SCAN": {"columns": ["strain_percent", "lowest_phonon", "stiffness_of_the_softest_long_wave_GPa"], "rows": ["17.5 | 1.47 THz at q = (0.5, 0.5, 0.5) | 29.3", "21.0 | 1.70i THz at q = (0.5, 0.5, 0.5) | 25.1", "24.5 | 2.63i THz at q = (0.5, 0.5, 0.5) | 17.2", "28.0 | 3.21i THz at q = (0.5, 0.5, 0.5) | –"]}, "path_PBEsol_strain_percent_and_stress_GPa": "0.0 0.0; 1.4 1.12; 3.5 2.78; 7.0 5.34; 10.5 7.5; 14.0 8.54; 17.5 9.46; 21.0 10.5; 24.5 11.2; 28.0 11.7; 31.5 11.9; 35.0 11.6", "path_RPBE_strain_percent_and_stress_GPa": "0.0 0.0; 1.4 1.01; 3.5 2.49; 7.0 4.76; 10.5 6.55; 14.0 7.38; 17.5 8.32; 21.0 9.26; 24.5 9.98; 28.0 10.4; 31.5 10.6; 33.2 10.4; 35.0 10.1", "at_the_highest_stress_r2SCAN": {"space_group": "C2/m (12)", "stresses_xx_yy_zz_yz_xz_xy_GPa_tension_positive": [0.0, 0.0, -0.01, 0.0, 12.8, 0.0], "bonds_in_the_cell_with_their_lengths_unstrained_and_here_ang": ["4 Al–Al: 2.89 to 3.33", "4 Al–Sc: 2.89 to 3.33", "4 Al–Sc: 2.89 to 2.87", "4 Al–Al: 2.89 to 2.87", "2 Al–Al: 2.89 to 2.85", "2 Al–Sc: 2.89 to 2.85", "2 Al–Al: 2.89 to 2.73", "2 Al–Sc: 2.89 to 2.73"], "structure": {"cell_ang": [[-0.916, 2.848, 2.568], [-0.916, -2.848, 2.568], [4.06, 0.0, 2.568]], "atoms_ang": ["Al 1.572 -1.424 2.568", "Al 1.572 1.424 2.568", "Al -0.916 0.000 2.568", "Sc 0.000 0.000 0.000"]}}, "run_times": ["r²SCAN relaxation of the crystal, in VASP (4 atoms): 341 s on 16 vCPUs (AMD EPYC).", "r²SCAN relaxations along the path, in VASP, 3 runs (4 atoms): 396 to 1,331 s each on 16 vCPUs (AMD EPYC).", "r²SCAN single point at the peak, and a trial of moments, in VASP (4 atoms): 807 s on 16 vCPUs (AMD EPYC).", "r²SCAN phonons and stiffness of the unstrained crystal, in VASP (32 atoms): 1,133 s on 32 vCPUs (AMD EPYC).", "r²SCAN phonons and stiffness of the strained crystal, in VASP, 4 runs (32 atoms): 5,444 to 8,632 s each on 32 vCPUs (AMD EPYC, Intel Xeon).", "PBEsol relaxation of the crystal, in VASP (4 atoms): 27 s on 16 vCPUs (AMD EPYC).", "PBEsol relaxations along the path, in VASP (4 atoms): 888 s on 16 vCPUs (AMD EPYC).", "RPBE relaxation of the crystal, in VASP (4 atoms): 42 s on 16 vCPUs (Intel Xeon).", "RPBE relaxations along the path, in VASP (4 atoms): 1,200 s on 16 vCPUs (AMD EPYC)."]}